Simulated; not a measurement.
{"material": "Fm-3m HfN(100) on P4₂/mnm MgF₂(100)", "family": "metals on semiconductors and insulators", "design": {"substrate": "MgF2", "film": "HfN", "fit": 1}, "method": "One abrupt interface between two stoichiometric slabs in vacuum, at 0 K, with the film strained to the substrate. Indices are on the axes of each space group's standard setting. Each crystal was relaxed beforehand in r²SCAN+rVV10 in VASP. The learned potential PET-MAD ranked its faces and endings, and with D3 chose the arrangement, and but for magnetic metals and some other magnets set the film's thinning and inner displacements and each slab's far face, which DFT holds as they are. r²SCAN+rVV10 in our DFT code (PAW, 480 eV, dipole correction) relaxed up to 6 Å on each side of the interface, and the same atoms of each slab alone, for up to three pairs of endings. The values are those of the pair with the highest work of separation less the cost of its two cuts, which is the potential's less what the bare slabs gain in DFT. Band edges are those of the unstrained bulk crystals in HSE06, plus any spin–orbit shift from r²SCAN in VASP, lined up by the atoms' potentials in each slab's middle, and followed to the interface along any field there.", "check_against_measurements": {"summary": "The barriers were compared with published measurements on 249 pairs, whatever face was measured and with a pair's two barriers related by its measured gap, and were 0.45 eV off for electrons and 0.53 for holes (root mean square), with the largest misses on wide gaps. Their differences between two substrates under one metal beat predicting none, though for electrons only narrowly without the gaps of over 5 eV, but those between two metals on one substrate didn't: they were 0.44 eV off against 0.38, though 70% of those measured at 0.2 eV or more had the right sign. The works were compared with those of 62 pairs, mostly from liquid drops on ceramics or glass and then raised by 28% (the median by which the solid metals' calculated surface energies exceed their liquids' measured surface tensions), and were 0.76 J/m² too high on average, most of all on nitrides, SiC and diamond, and their differences were worse than predicting none (1.04 against 0.54 J/m²). The dipole is unchecked. Where two metals' barriers were calculated to differ by 0.65 eV or more, the measured difference was typically a third of that, so a ranking of metals is the calculation's, and may not hold in real contacts. The 25 electron barriers that were calculated at 0.6 eV or less, with 1.5 eV or more for holes, were 0.5 eV too low on average. About a fifth of the library was added after this comparison: most of its magnets, ordered alloys and semimetals, every crystal of over 24 atoms, and those with Pr, Nd or a noble gas. Eleven electron barriers with those metals, seven of them Cr's, were then 0.77 eV off, or 0.43 without Cr on BN, which was 2.2 eV too low. Three more were stopped unfinished.", "properties": {"electron barrier": {"bar": "missed, with an error in a change of substrate of 0.63 eV, against a bar of 0.40 and 1.31 for predicting no change", "least_change_taken_as_resolved": "0.65 eV"}, "hole barrier": {"bar": "missed, with an error in a change of substrate of 0.80 eV, against a bar of 0.40 and 1.71 for predicting no change", "least_change_taken_as_resolved": "0.8 eV"}}, "failed": {"a barrier's change between two metals on one substrate": "an error of 0.44 eV, against a bar of 0.40 and 0.38 for predicting no change", "work of separation": "an error in a change of 1.04 J/m², against a bar of 0.45 and 0.54 for predicting no change"}}, "known_limit": "Against measurements of liquid metals on crystals with a gap, this method's works of separation did worse than predicting no change. They are those of ideal, clean faces, and can be many times the measured ones, above all on diamond, SiC and nitrides.", "warnings": ["Nothing tests how far the two crystals would react in time, or whether this interface could be grown. Other faces, endings or oxygen contents can give very different values."], "caution": "Some of these results are doubtful; see the notes after them.", "substrate": {"formula": "MgF2", "space_group": "P4_2/mnm", "lattice_lengths_A": [4.586, 4.586, 3.027], "face": "(100)", "cells_in_the_ending": 1, "outer_planes_before_relaxing": "F, Mg at 0.9 Å, F at 1.8 Å, F at 2.3 Å", "on_the_relaxed_bare_face": "each element's outermost atom lies at a depth of 0.0 Å for F and 1.0 Å for Mg", "hse06_gap_eV": 9.63, "r2scan_rvv10_gap_without_spin_orbit_coupling_eV": 8.14, "spin_orbit_coupling_included": false, "bare_ionisation_energy_eV": 11.62, "bare_electron_affinity_eV": 1.99}, "film": {"formula": "HfN", "space_group": "Fm-3m", "lattice_lengths_A": [4.514, 4.514, 4.514], "face": "(100)", "cells_in_the_ending": 1, "outer_planes_before_relaxing": "HfN, HfN at 2.3 Å", "on_the_relaxed_bare_face": "each element's outermost atom lies at a depth of 0.0 Å for N and 0.2 Å for Hf", "note": "The lattice lengths are the unstrained crystal's, and the bare levels the strained film's.", "bare_work_function_eV": 2.18}, "fit": "4 cells of HfN(100) on 3 of MgF₂(100), with [001] along [010], in 41.6 Å² and 120 atoms; the film is strained by +1.6% and +0.6% in the plane and −0.1% along its normal", "values": {"electron_barrier_eV": 1.6, "hole_barrier_eV": 8.03, "work_of_separation_J_per_m2": 0.87, "shortest_distance_across_A": 2.12, "interface_dipole_eV": -1.42}, "standard_errors": {}, "definitions": {"electron_barrier_eV": "The substrate's conduction edge less the Fermi level.", "hole_barrier_eV": "The Fermi level less the substrate's valence edge.", "work_of_separation_J_per_m2": "The energy to part the interface into two relaxed slabs, with the film still strained.", "shortest_distance_across_A": "The shortest distance between an atom of the substrate and one of the film.", "interface_dipole_eV": "How far joining raises the film's levels against the substrate's, from where a common vacuum level puts them."}, "search": ["the learned potential PET-MAD, with D3's dispersion, relaxed 32 placings, and has a work of separation of 0.84 J/m² for this one", "MgF₂ ends, before relaxing and in one cell of its face, in F, Mg at 0.9 Å, F at 1.8 Å, F at 2.3 Å", "HfN ends, before relaxing and in one cell of its face, in HfN, HfN at 2.3 Å"], "other_endings": [], "bonding": "shortest distance across 2.12 Å (Hf–F, the film's atom first); contacts within 1.17 times their covalent radii and 0.7 Å of both atoms' shortest: Hf–F 7.2 per nm² at 2.12–2.20 Å, Hf–Mg 2.4 per nm² at 3.14 Å", "structure": {"cell_A": [[0.0, 4.586, 0.0], [-9.08, 0.0, 0.0], [0.0, 0.0, 44.8]], "symbols": "F Mg F F Mg F F Mg F F Mg F F Mg F F Mg F F Mg F F Mg F F Mg F F Mg F F Mg F F Mg F F Mg F F Mg F F Mg F F Mg F F Mg F F Mg F F Mg F F Mg F F Mg F F Mg F F Mg F F Mg F Hf N Hf N Hf N Hf N Hf N Hf N Hf N Hf N Hf N Hf N Hf N Hf N Hf N Hf N Hf N Hf N Hf N Hf N Hf N Hf N Hf N Hf N Hf N Hf N", "substrate_atoms": 72, "positions_from_the_learned_potential_A": [[-6.05, 1.64, 6.58], [-4.54, 2.24, 7.56], [-6.05, 3.31, 8.41], [-4.54, 0.95, 9.02], [-6.05, 0.0, 9.9], [-4.54, 3.66, 10.79], [-6.05, 1.37, 11.31], [-4.54, 2.29, 12.21], [-6.05, 3.2, 13.11], [-4.54, 0.9, 13.6], [-6.05, 0.0, 14.5], [-4.54, 3.68, 15.41], [-6.05, 1.39, 15.89], [-4.54, 2.29, 16.79], [-6.05, 3.2, 17.7], [-4.54, 0.9, 18.18], [-6.05, 0.0, 19.09], [-4.54, 3.71, 20.1], [-6.0, 1.4, 20.48], [-4.52, 2.28, 21.42], [-6.11, 3.07, 22.41], [-4.46, 0.93, 22.96], [-6.08, 0.09, 23.53], [-4.9, 3.67, 24.69], [-3.03, 1.64, 6.58], [-1.51, 2.24, 7.56], [-3.03, 3.31, 8.41], [-1.51, 0.95, 9.02], [-3.03, 0.0, 9.9], [-1.51, 3.66, 10.79], [-3.03, 1.37, 11.31], [-1.51, 2.29, 12.21], [-3.03, 3.2, 13.11], [-1.51, 0.9, 13.6], [-3.03, 0.0, 14.5], [-1.51, 3.68, 15.41], [-3.03, 1.39, 15.89], [-1.51, 2.29, 16.79], [-3.03, 3.2, 17.7], [-1.51, 0.9, 18.18], [-3.03, 0.0, 19.09], [-1.51, 3.71, 20.09], [-3.03, 1.37, 20.55], [-1.53, 2.28, 21.42], [-3.03, 3.16, 22.45], [-1.59, 0.93, 22.96], [-3.02, 4.38, 23.96], [-1.15, 3.68, 24.69], [-0.0, 1.64, 6.58], [-7.57, 2.24, 7.56], [-0.0, 3.31, 8.41], [-7.57, 0.95, 9.02], [-0.0, 0.0, 9.9], [-7.57, 3.66, 10.79], [-9.08, 1.37, 11.31], [-7.57, 2.29, 12.21], [0.0, 3.2, 13.11], [-7.57, 0.9, 13.6], [0.0, 0.0, 14.5], [-7.57, 3.68, 15.41], [0.0, 1.39, 15.89], [-7.57, 2.29, 16.79], [0.0, 3.2, 17.7], [-7.57, 0.9, 18.18], [0.0, 0.0, 19.09], [-7.57, 3.72, 20.03], [-0.06, 1.4, 20.48], [-7.57, 2.28, 21.28], [-9.02, 3.07, 22.41], [-7.56, 0.69, 22.41], [-9.05, 0.09, 23.54], [-7.56, 0.68, 24.74], [-5.29, 1.19, 38.03], [-5.29, 3.48, 38.22], [-5.29, 3.48, 35.88], [-5.29, 1.18, 35.91], [-5.29, 1.19, 33.64], [-5.29, 3.48, 33.64], [-5.3, 3.48, 31.37], [-5.29, 1.18, 31.41], [-5.31, 1.19, 29.15], [-5.3, 3.48, 29.1], [-5.27, 3.48, 26.92], [-5.28, 1.19, 26.84], [-0.75, 1.19, 38.03], [-0.75, 3.48, 38.22], [-0.75, 3.48, 35.88], [-0.75, 1.18, 35.91], [-0.75, 1.19, 33.64], [-0.75, 3.48, 33.64], [-0.75, 3.48, 31.37], [-0.75, 1.18, 31.41], [-0.74, 1.18, 29.15], [-0.75, 3.48, 29.1], [-0.78, 3.48, 26.92], [-0.76, 1.19, 26.84], [-7.56, 3.48, 38.03], [-7.56, 1.19, 38.22], [-7.56, 1.19, 35.88], [-7.56, 3.48, 35.91], [-7.56, 3.48, 33.64], [-7.56, 1.19, 33.64], [-7.56, 1.18, 31.37], [-7.56, 3.48, 31.41], [-7.56, 3.47, 29.14], [-7.56, 1.18, 29.11], [-7.56, 1.16, 26.94], [-7.56, 3.44, 26.85], [-3.02, 3.48, 38.03], [-3.02, 1.19, 38.22], [-3.02, 1.19, 35.88], [-3.02, 3.48, 35.91], [-3.02, 3.48, 33.64], [-3.02, 1.19, 33.64], [-3.02, 1.19, 31.38], [-3.02, 3.48, 31.42], [-3.03, 3.48, 29.16], [-3.02, 1.19, 29.14], [-3.02, 1.21, 27.04], [-3.02, 3.49, 26.86]], "relaxed_positions_A": [[-6.05, 1.64, 6.58], [-4.54, 2.24, 7.56], [-6.05, 3.31, 8.41], [-4.54, 0.95, 9.02], [-6.05, 0.0, 9.9], [-4.54, 3.66, 10.79], [-6.05, 1.37, 11.31], [-4.54, 2.29, 12.21], [-6.05, 3.2, 13.11], [-4.54, 0.9, 13.6], [-6.05, 0.0, 14.5], [-4.54, 3.68, 15.41], [-6.05, 1.39, 15.89], [-4.54, 2.29, 16.79], [-6.05, 3.2, 17.7], [-4.54, 0.9, 18.18], [-6.05, 0.0, 19.09], [-4.53, 3.7, 20.03], [-6.02, 1.43, 20.44], [-4.53, 2.33, 21.44], [-6.11, 3.18, 22.31], [-4.6, 0.89, 22.81], [-6.1, 0.05, 23.66], [-5.49, 3.29, 24.85], [-3.03, 1.64, 6.58], [-1.51, 2.24, 7.56], [-3.03, 3.31, 8.41], [-1.51, 0.95, 9.02], [-3.03, 0.0, 9.9], [-1.51, 3.66, 10.79], [-3.03, 1.37, 11.31], [-1.51, 2.29, 12.21], [-3.03, 3.2, 13.11], [-1.51, 0.9, 13.6], [-3.03, 0.0, 14.5], [-1.51, 3.68, 15.41], [-3.03, 1.39, 15.89], [-1.51, 2.29, 16.79], [-3.03, 3.2, 17.7], [-1.51, 0.9, 18.18], [-3.03, 0.0, 19.09], [-1.52, 3.7, 20.03], [-3.03, 1.41, 20.52], [-1.52, 2.33, 21.44], [-3.03, 3.23, 22.43], [-1.45, 0.89, 22.8], [-3.03, 4.78, 23.86], [-0.55, 3.29, 24.86], [-0.0, 1.64, 6.58], [-7.57, 2.24, 7.56], [-0.0, 3.31, 8.41], [-7.57, 0.95, 9.02], [-0.0, 0.0, 9.9], [-7.57, 3.66, 10.79], [-9.08, 1.37, 11.31], [-7.57, 2.29, 12.21], [0.0, 3.2, 13.11], [-7.57, 0.9, 13.6], [0.0, 0.0, 14.5], [-7.57, 3.68, 15.41], [0.0, 1.39, 15.89], [-7.57, 2.29, 16.79], [0.0, 3.2, 17.7], [-7.57, 0.9, 18.18], [0.0, 0.0, 19.09], [-7.57, 3.7, 19.98], [-0.04, 1.43, 20.44], [-7.57, 2.29, 21.31], [-9.03, 3.18, 22.31], [-7.57, 0.8, 22.55], [-9.04, 0.06, 23.66], [-7.56, 0.58, 24.9], [-5.29, 0.91, 38.13], [-5.29, 3.21, 38.32], [-5.29, 3.21, 35.98], [-5.29, 0.91, 36.01], [-5.29, 0.91, 33.74], [-5.29, 3.21, 33.74], [-5.3, 3.2, 31.46], [-5.3, 0.91, 31.56], [-5.25, 0.91, 29.3], [-5.29, 3.2, 29.15], [-5.29, 3.18, 26.97], [-5.3, 0.9, 27.02], [-0.75, 0.91, 38.13], [-0.75, 3.21, 38.32], [-0.75, 3.21, 35.98], [-0.75, 0.91, 36.01], [-0.75, 0.91, 33.74], [-0.75, 3.21, 33.74], [-0.75, 3.2, 31.46], [-0.75, 0.91, 31.56], [-0.79, 0.91, 29.3], [-0.75, 3.2, 29.15], [-0.75, 3.18, 26.97], [-0.74, 0.9, 27.02], [-7.56, 3.21, 38.13], [-7.56, 0.91, 38.32], [-7.56, 0.91, 35.98], [-7.56, 3.21, 36.01], [-7.56, 3.21, 33.74], [-7.56, 0.91, 33.74], [-7.56, 0.91, 31.46], [-7.56, 3.21, 31.56], [-7.56, 3.19, 29.31], [-7.56, 0.9, 29.19], [-7.56, 0.9, 27.07], [-7.56, 3.17, 27.07], [-3.02, 3.21, 38.13], [-3.02, 0.91, 38.32], [-3.02, 0.91, 35.98], [-3.02, 3.21, 36.01], [-3.02, 3.21, 33.74], [-3.02, 0.91, 33.74], [-3.02, 0.91, 31.47], [-3.02, 3.21, 31.56], [-3.02, 3.19, 29.29], [-3.02, 0.89, 29.13], [-3.02, 0.89, 26.92], [-3.02, 3.16, 27.04]], "largest_force_eV_per_A": 0.023}, "notes_on_the_results": {"warnings": ["The joined cell has rearranged, moving an atom of F in MgF₂ by 1.5 Å, and another search could end elsewhere.", "The crystals have begun to react or mix, and the values include that. These atoms have lost at least half of their shortest bonds to their own crystal, and are bonded to the other: 2 F of MgF₂ (from Mg to Hf)."]}, "run_times": ["structure search with the learned potential PET-MAD and D3 (120 atoms): 161 s on 16 vCPUs (Intel Xeon).", "r²SCAN+rVV10 potentials and edges of a bulk crystal in our DFT code (6 atoms): 3 s on 16 vCPUs (AMD EPYC).", "HSE06 band edges of a bulk crystal in our DFT code (6 atoms): 5 s on 16 vCPUs (Intel Xeon).", "r²SCAN+rVV10 relaxation of a slab in our DFT code, 3 runs (48 to 120 atoms): 41 to 545 s each on 16 vCPUs (AMD EPYC).", "r²SCAN+rVV10 single point of a slab in our DFT code, 3 runs (48 to 120 atoms): 47 to 259 s each on 16 vCPUs (AMD EPYC)."]}